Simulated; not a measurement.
{"series": "Selective deposition: Mo(CO)₆ [hexacarbonylmolybdenum] on a layer of triazole [1,2,4-triazole] on each surface", "what_changes": "the surface", "about": "These values are gathered from the members' own records, and the series may have further members that aren't given here. A pair of members is compared in the methods that have both. The methods disagree on it if two put it in opposite orders, each by more than any stated margin, and it's otherwise too close to tell if one is within that margin. Signs are counted likewise. A percentage is null where the mean size is within the margin. Agreement between methods doesn't show that they're right.", "quantities": [{"quantity": "the whole precursor's adsorption energy on the full layer, in eV", "methods_and_checks": ["Plane-wave PAW DFT on slabs in the DFT code. Learned potentials proposed the structures, r²SCAN+rVV10 converged them, and any other method is a single point on those. Energies have no zero-point terms. Each member has the fastest of its searched reactions, by transition-state theory at 250 °C and 10 Pa, so the sort can change along the series. A product can fall back until its by-product leaves, or until a further step uses it up, which is assumed to take a second. An H atom that splits off an arriving molecule on a metal is assumed not to return. The layer is one packing in a small periodic cell, on an ideal slab, and a missing molecule repeats in every cell. A real layer has a range of gaps, and boundaries and dirt, and can spread aside to make room. A co-reactant can also change it, as by hydrolysing a silane's remaining ligands. So these numbers don't say whether a real film grows. No barrier in a layer has been checked against a measurement. Forty cases on layers were searched again, from another seed and with twice the effort. In r²SCAN+rVV10, 76 bound states moved by 0.06 eV on average (5% of the binding), and three were lower by 0.2 to 0.9 eV. 126 reactions' tops moved by 0.15 eV (13% of their mean distance from the gas's level): 12 were lower by 0.2 to 1.3 eV, and 14 higher by 0.2 to 1.0. So the fastest rate at 250 °C moved over a hundredfold on 17 of 75 faces. Both searches share their potentials and their rules for sites, and can miss the same path. These are calculated steps on ideal slabs, and no forecast of whether or where a film grows, even where the methods agree. A rule that we built on such steps called 22 of 50 published cases of selective deposition rightly (44%), where always saying “no selectivity” gets 25."], "members": [{"member": "amorphous Al₂O₃ with 7.2 OH per nm²", "r²SCAN+rVV10": -0.79, "rev-vdW-DF2": -0.64, "optB88-vdW": -0.95, "HSE06-D3(BJ)": -0.85, "ωB97M-V": -0.87}, {"member": "amorphous Si₃N₄ with 4.3 NH₂ and 4.3 NH per nm²", "r²SCAN+rVV10": -0.66, "rev-vdW-DF2": -0.53, "optB88-vdW": -0.8, "HSE06-D3(BJ)": -0.68, "ωB97M-V": -0.75}, {"member": "bare TiN(100)", "r²SCAN+rVV10": -0.67, "rev-vdW-DF2": -0.54, "optB88-vdW": -0.74}, {"member": "bare W(110)", "r²SCAN+rVV10": -0.79, "rev-vdW-DF2": -0.66, "optB88-vdW": -0.85}]}, {"quantity": "the energy of the fastest reaction's top on the full layer, from the reactants, in eV", "methods_and_checks": ["Plane-wave PAW DFT on slabs in the DFT code. Learned potentials proposed the structures, r²SCAN+rVV10 converged them, and any other method is a single point on those. Energies have no zero-point terms. Each member has the fastest of its searched reactions, by transition-state theory at 250 °C and 10 Pa, so the sort can change along the series. A product can fall back until its by-product leaves, or until a further step uses it up, which is assumed to take a second. An H atom that splits off an arriving molecule on a metal is assumed not to return. The layer is one packing in a small periodic cell, on an ideal slab, and a missing molecule repeats in every cell. A real layer has a range of gaps, and boundaries and dirt, and can spread aside to make room. A co-reactant can also change it, as by hydrolysing a silane's remaining ligands. So these numbers don't say whether a real film grows. No barrier in a layer has been checked against a measurement. Forty cases on layers were searched again, from another seed and with twice the effort. In r²SCAN+rVV10, 76 bound states moved by 0.06 eV on average (5% of the binding), and three were lower by 0.2 to 0.9 eV. 126 reactions' tops moved by 0.15 eV (13% of their mean distance from the gas's level): 12 were lower by 0.2 to 1.3 eV, and 14 higher by 0.2 to 1.0. So the fastest rate at 250 °C moved over a hundredfold on 17 of 75 faces. Both searches share their potentials and their rules for sites, and can miss the same path. These are calculated steps on ideal slabs, and no forecast of whether or where a film grows, even where the methods agree. A rule that we built on such steps called 22 of 50 published cases of selective deposition rightly (44%), where always saying “no selectivity” gets 25."], "members": [{"member": "amorphous Al₂O₃ with 7.2 OH per nm²", "note": "Mo(CO)₆ → Mo(CO)₅* + CO.", "r²SCAN+rVV10": 0.75, "rev-vdW-DF2": 0.9, "optB88-vdW": 0.51, "HSE06-D3(BJ)": 0.75, "ωB97M-V": 0.73}, {"member": "amorphous Si₃N₄ with 4.3 NH₂ and 4.3 NH per nm²", "note": "[C₂H₂N₃]* + Mo(CO)₆ → [C₂H₂N₃]Mo(CO)₅* + CO, where the inhibitor's group is in square brackets.", "r²SCAN+rVV10": 0.64, "rev-vdW-DF2": 0.76, "optB88-vdW": 0.47, "HSE06-D3(BJ)": 0.63, "ωB97M-V": 0.53}, {"member": "bare TiN(100)", "note": "[C₂H₂N₃]* + Mo(CO)₆ → [C₂H₂N₃]Mo(CO)₅* + CO, where the inhibitor's group is in square brackets. Its top is a constrained structure, and no saddle.", "r²SCAN+rVV10": 0.57, "rev-vdW-DF2": 0.64, "optB88-vdW": 0.43}, {"member": "bare W(110)", "note": "[C₂H₃N₃]* + Mo(CO)₆ → [C₂H₃N₃]Mo(CO)₅* + CO, where the inhibitor's group is in square brackets. It's taken to have no barrier, which DFT didn't test."}]}, {"quantity": "the whole precursor's adsorption energy on the layer with one molecule missing, in eV", "methods_and_checks": ["Plane-wave PAW DFT on slabs in the DFT code. Learned potentials proposed the structures, r²SCAN+rVV10 converged them, and any other method is a single point on those. Energies have no zero-point terms. Each member has the fastest of its searched reactions, by transition-state theory at 250 °C and 10 Pa, so the sort can change along the series. A product can fall back until its by-product leaves, or until a further step uses it up, which is assumed to take a second. An H atom that splits off an arriving molecule on a metal is assumed not to return. The layer is one packing in a small periodic cell, on an ideal slab, and a missing molecule repeats in every cell. A real layer has a range of gaps, and boundaries and dirt, and can spread aside to make room. A co-reactant can also change it, as by hydrolysing a silane's remaining ligands. So these numbers don't say whether a real film grows. No barrier in a layer has been checked against a measurement. Forty cases on layers were searched again, from another seed and with twice the effort. In r²SCAN+rVV10, 76 bound states moved by 0.06 eV on average (5% of the binding), and three were lower by 0.2 to 0.9 eV. 126 reactions' tops moved by 0.15 eV (13% of their mean distance from the gas's level): 12 were lower by 0.2 to 1.3 eV, and 14 higher by 0.2 to 1.0. So the fastest rate at 250 °C moved over a hundredfold on 17 of 75 faces. Both searches share their potentials and their rules for sites, and can miss the same path. These are calculated steps on ideal slabs, and no forecast of whether or where a film grows, even where the methods agree. A rule that we built on such steps called 22 of 50 published cases of selective deposition rightly (44%), where always saying “no selectivity” gets 25."], "members": [{"member": "amorphous Al₂O₃ with 7.2 OH per nm²", "r²SCAN+rVV10": -0.65, "rev-vdW-DF2": -0.47, "optB88-vdW": -0.76, "HSE06-D3(BJ)": -0.67, "ωB97M-V": -0.68}, {"member": "amorphous Si₃N₄ with 4.3 NH₂ and 4.3 NH per nm²", "r²SCAN+rVV10": -0.72, "rev-vdW-DF2": -0.61, "optB88-vdW": -0.87, "HSE06-D3(BJ)": -0.78, "ωB97M-V": -0.79}, {"member": "bare TiN(100)", "r²SCAN+rVV10": -0.95, "rev-vdW-DF2": -0.66, "optB88-vdW": -0.98}, {"member": "bare W(110)", "r²SCAN+rVV10": -5.17, "rev-vdW-DF2": -4.53, "optB88-vdW": -4.31}]}, {"quantity": "the energy of the fastest reaction's top on the layer with one molecule missing, from the reactants, in eV", "methods_and_checks": ["Plane-wave PAW DFT on slabs in the DFT code. Learned potentials proposed the structures, r²SCAN+rVV10 converged them, and any other method is a single point on those. Energies have no zero-point terms. Each member has the fastest of its searched reactions, by transition-state theory at 250 °C and 10 Pa, so the sort can change along the series. A product can fall back until its by-product leaves, or until a further step uses it up, which is assumed to take a second. An H atom that splits off an arriving molecule on a metal is assumed not to return. The layer is one packing in a small periodic cell, on an ideal slab, and a missing molecule repeats in every cell. A real layer has a range of gaps, and boundaries and dirt, and can spread aside to make room. A co-reactant can also change it, as by hydrolysing a silane's remaining ligands. So these numbers don't say whether a real film grows. No barrier in a layer has been checked against a measurement. Forty cases on layers were searched again, from another seed and with twice the effort. In r²SCAN+rVV10, 76 bound states moved by 0.06 eV on average (5% of the binding), and three were lower by 0.2 to 0.9 eV. 126 reactions' tops moved by 0.15 eV (13% of their mean distance from the gas's level): 12 were lower by 0.2 to 1.3 eV, and 14 higher by 0.2 to 1.0. So the fastest rate at 250 °C moved over a hundredfold on 17 of 75 faces. Both searches share their potentials and their rules for sites, and can miss the same path. These are calculated steps on ideal slabs, and no forecast of whether or where a film grows, even where the methods agree. A rule that we built on such steps called 22 of 50 published cases of selective deposition rightly (44%), where always saying “no selectivity” gets 25."], "members": [{"member": "amorphous Al₂O₃ with 7.2 OH per nm²", "note": "Mo(CO)₆ → Mo(CO)₅* + CO.", "r²SCAN+rVV10": 0.61, "rev-vdW-DF2": 0.77, "optB88-vdW": 0.44, "HSE06-D3(BJ)": 0.65, "ωB97M-V": 0.65}, {"member": "amorphous Si₃N₄ with 4.3 NH₂ and 4.3 NH per nm²", "note": "[C₂H₂N₃]* + Mo(CO)₆ → [C₂H₂N₃]Mo(CO)₅* + CO, where the inhibitor's group is in square brackets.", "r²SCAN+rVV10": 0.61, "rev-vdW-DF2": 0.74, "optB88-vdW": 0.45, "HSE06-D3(BJ)": 0.61, "ωB97M-V": 0.48}, {"member": "bare TiN(100)", "note": "[C₂H₂N₃]* + Mo(CO)₆ → [C₂H₂N₃]Mo(CO)₅* + CO, where the inhibitor's group is in square brackets. Its top is a constrained structure, and no saddle.", "r²SCAN+rVV10": 0.66, "rev-vdW-DF2": 0.74, "optB88-vdW": 0.52}, {"member": "bare W(110)", "note": "Mo(CO)₆ → Mo(CO)₅* + CO*.", "r²SCAN+rVV10": -4.51, "rev-vdW-DF2": -3.82, "optB88-vdW": -3.63}]}]}